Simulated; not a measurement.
{"formula": "TlAg(SO4)2", "space_group": "C2/m", "property": "effective masses", "method": {"name": "r²SCAN without spin–orbit coupling or phonons, as the bare bands' conductivity masses, averaged over each edge's carriers at 300 K", "program": "The DFT code and BoltzTraP2 26.3.1"}, "notes": ["A carrier's mass is the harmonic mean over directions.", "The distance to the next band is the least at one k-point, among the states within 0.1 eV of the edge.", "Spin–orbit coupling on its heavy atoms can change the masses markedly.", "Coordinates of k are in the reciprocal axes of the conventional cell.", "The remaining notes are on the crystal's structure and ground state.", "r²SCAN puts Cu's and Ag's filled d levels too high, so such a compound's gap is typically 0.8 to 1.5 eV too narrow, and can close."], "caution": "Some of these results are doubtful; see the notes after them.", "structure": {"cell": {"a": 8.267, "b": 5.402, "c": 7.503, "beta": 90.57}, "sites": [["Tl", "2a", 0, 0, 0], ["Ag", "2c", 0, 0, 0.5], ["S", "4i", 0.3627, 0, 0.2278], ["O", "4i", 0.266, 0, 0.0596], ["O", "4i", 0.2699, 0, 0.3895], ["O", "8j", 0.0295, 0.2754, 0.7762]], "relaxed_in": "r²SCAN", "starting_structure": "a guess, made by putting other elements into another crystal's structure, and relaxing or resizing it with learned potentials"}, "values": {"electron_mass_mₑ": 0.75, "electron_masses_by_direction_mₑ": {"along b": 0.5, "at 15° from [10−1]": 0.88, "at 20° from [101]": 1.1}, "electron_density_of_states_mass_mₑ": 0.76, "effective_density_of_conduction_states_at_300_K_per_cm3": 1.7e+19, "conduction_bottom_at": "Γ", "distance_to_the_next_conduction_band_eV": 3.61, "hole_mass_mₑ": 5.4, "hole_masses_by_direction_mₑ": {"at 12° from [10−1]": 3.9, "along b": 4.0, "at 18° from [101]": 22}, "hole_density_of_states_mass_mₑ": 11, "effective_density_of_valence_states_at_300_K_per_cm3": 9.3e+20, "valence_top_at": "zone-boundary point k = (0.5, 0.5, 0)", "distance_to_the_next_valence_band_eV": 0.07}, "ground_state": {"method": "r²SCAN", "program": "dft", "energy_above_hull_meV_per_atom": 0, "magnetic_order": "none"}, "notes_on_the_results": {"notes": ["The gap of these bands, 1.23 eV, is well under HSE06's with spin–orbit coupling, 2.45, so their edges may be other states than the real ones, or have other shapes."], "on_the_method": {"known_error": "We have no test on bands as narrow as its holes', whose masses depend strongly on the functional, and whose real carriers often hop as small polarons."}}, "run_times": {"this_property": ["r²SCAN single point with band energies (12 atoms, 48 k-points, bands at 101 k-points): 30 s on 4 vCPUs (Intel Xeon).", "r²SCAN single point with band energies, 4 runs (12 atoms, 48 k-points): from 10 s to 12 s (both of those: bands at 320 k-points) on 16 vCPUs (Intel Xeon), summing to 44 s.", "BoltzTraP2, band interpolation and Boltzmann transport (12 atoms, 3 bands, 582 irreducible k-points): 7 s on 4 vCPUs (AMD EPYC).", "Together these used 14 vCPU-minutes."]}}